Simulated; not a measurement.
{"material": "I4₁/a SrWO₄(101) on Fm-3m HfO₂(110)", "family": "junctions of semiconductors and insulators", "design": {"substrate": "HfO2 Fm-3m", "film": "SrWO4", "fit": 1}, "method": "One abrupt interface between two stoichiometric slabs in vacuum, at 0 K, with the film strained to the substrate. Indices are on the axes of each space group's standard setting. Each crystal was relaxed beforehand in r²SCAN+rVV10 in VASP. The learned potential PET-MAD ranked its faces and endings, and with D3 chose the arrangement, and but for magnetic metals and some other magnets set the film's thinning and inner displacements and each slab's far face, which DFT holds as they are. r²SCAN+rVV10 in our DFT code (PAW, 480 eV, dipole correction) relaxed up to 6 Å on each side of the interface, and the same atoms of each slab alone, for up to three pairs of endings. The values are those of the pair with the highest work of separation less the cost of its two cuts, which is the potential's less what the bare slabs gain in DFT. Band edges are those of the unstrained bulk crystals in HSE06, plus any spin–orbit shift from r²SCAN in VASP, lined up by the atoms' potentials in each slab's middle, and followed to the interface along any field there.", "check_against_measurements": {"summary": "The valence offsets were compared with published measurements on 103 pairs, whatever face was measured, and the conduction offsets on 40, many of them derived from measured gaps. They were 0.91 and 0.93 eV off (root mean square). Half of the valence offsets were within 0.38 eV, but 19 missed by over 1 eV, and the worst by 3.9 eV. Sorted afterwards, those with a face that is said to be made neutral by a partly filled plane, or with a warning of a field, did no better than predicting no change, and those with a gap of over 6 eV were about 1.2 eV off. The work and the dipole are unchecked. About a fifth of the library was added after this comparison: most of its magnets, ordered alloys and semimetals, every crystal of over 24 atoms, and those with Pr, Nd or a noble gas.", "properties": {"valence offset": {"bar": "missed, with a mean error in a change of 0.92 eV, against a bar of 0.35 and 1.76 for predicting no change", "least_change_taken_as_resolved": "0.95 eV"}, "conduction offset": {"bar": "missed, with a mean error in a change of 0.70 eV, against a bar of 0.35 and 1.42 for predicting no change", "least_change_taken_as_resolved": "0.95 eV"}}}, "known_limit": "Our DFT code often warns that a k-mesh, which is shifted off Γ, lacks the crystal's symmetry. For 107 bulk crystals with that warning, the HSE06 gaps were within 0.1 eV of VASP's. Its effect on the slabs is untested.", "warnings": ["Nothing tests how far the two crystals would react in time, or whether this interface could be grown. Other faces, endings or oxygen contents can give very different values."], "substrate": {"formula": "HfO2", "space_group": "Fm-3m", "lattice_lengths_A": [5.038, 5.038, 5.038], "face": "(110)", "cells_in_the_ending": 1, "outer_planes_before_relaxing": "HfO₂, HfO₂ at 1.8 Å", "on_the_relaxed_bare_face": "each element's outermost atom lies at a depth of 0.0 Å for O and 0.3 Å for Hf", "hse06_gap_eV": 5.43, "r2scan_rvv10_gap_without_spin_orbit_coupling_eV": 4.29, "spin_orbit_coupling_included": true, "bare_ionisation_energy_eV": 6.62, "bare_electron_affinity_eV": 1.18}, "film": {"formula": "SrWO4", "space_group": "I4_1/a", "lattice_lengths_A": [5.406, 5.406, 11.843], "face": "(101)", "cells_in_the_ending": 1, "outer_planes_before_relaxing": "SrO, O at 0.5 Å, O at 0.9 Å, WO at 1.4 Å", "on_the_relaxed_bare_face": "each element's outermost atom lies at a depth of 0.0 Å for O, 0.3 Å for Sr and 1.2 Å for W", "note": "The lattice lengths are the unstrained crystal's, and the bare levels the strained film's.", "hse06_gap_eV": 5.95, "r2scan_rvv10_gap_without_spin_orbit_coupling_eV": 4.91, "spin_orbit_coupling_included": true, "bare_ionisation_energy_eV": 6.71, "bare_electron_affinity_eV": 0.76}, "fit": "2 cells of SrWO₄(101) on 4 of HfO₂(110), with [11-1] along [1-10], in 71.8 Å² and 228 atoms; the film is strained by +4.2% and −2.1% in the plane and −0.3% along its normal", "values": {"valence_offset_eV": -1.17, "conduction_offset_eV": -0.66, "work_of_separation_J_per_m2": 1.2, "shortest_distance_across_A": 2.16, "interface_dipole_eV": -1.08, "alignment": "staggered (type II), with the lower conduction edge in SrWO₄ and the higher valence edge in HfO₂"}, "standard_errors": {}, "definitions": {"valence_offset_eV": "The film's valence edge less the substrate's.", "conduction_offset_eV": "The film's conduction edge less the substrate's.", "work_of_separation_J_per_m2": "The energy to part the interface into two relaxed slabs, with the film still strained.", "shortest_distance_across_A": "The shortest distance between an atom of the substrate and one of the film.", "interface_dipole_eV": "How far joining raises the film's levels against the substrate's, from where a common vacuum level puts them."}, "search": ["the learned potential PET-MAD, with D3's dispersion, relaxed 32 placings, and has a work of separation of 1.25 J/m² for this one", "HfO₂ ends, before relaxing and in one cell of its face, in HfO₂, HfO₂ at 1.8 Å", "SrWO₄ ends, before relaxing and in one cell of its face, in SrO, O at 0.5 Å, O at 0.9 Å, WO at 1.4 Å"], "other_endings": [], "bonding": "shortest distance across 2.16 Å (O–Hf, the film's atom first); contacts within 1.17 times their covalent radii and 0.7 Å of both atoms' shortest: O–Hf 4.2 per nm² at 2.16–2.25 Å, Sr–O 7.0 per nm² at 2.36–2.99 Å", "structure": {"cell_A": [[-7.125, 0.0, 0.0], [-3.562, -10.076, 0.0], [0.0, 0.0, 51.84]], "symbols": "Hf O O Hf O O Hf O O Hf O O Hf O O Hf O O Hf O O Hf O O Hf O O Hf O O Hf O O Hf O O Hf O O Hf O O Hf O O Hf O O Hf O O Hf O O Hf O O Hf O O Hf O O Hf O O Hf O O Hf O O Hf O O Hf O O Hf O O Hf O O Hf O O Hf O O Hf O O Hf O O Hf O O Hf O O Hf O O Hf O O Hf O O Hf O O Hf O O Hf O O Hf O O Hf O O Hf O O Hf O O Sr O O O W O O W O O O Sr Sr O O O W O O W O O O Sr Sr O O O W O O W O O O Sr Sr O O O W O O W O O O Sr Sr O O O W O O W O O O Sr Sr O O O W O O W O O O Sr Sr O O O W O O W O O O Sr Sr O O O W O O W O O O Sr", "substrate_atoms": 132, "positions_from_the_learned_potential_A": [[-3.56, -5.04, 6.98], [-5.34, -3.83, 6.73], [-5.34, -1.21, 6.73], [-5.34, -2.52, 8.38], [-3.56, -1.27, 8.55], [-7.12, -3.78, 8.55], [-7.13, -5.04, 10.41], [-5.34, -3.78, 10.33], [-5.34, -1.25, 10.33], [-5.34, -2.52, 12.12], [-7.12, -1.26, 12.12], [-3.56, -3.78, 12.12], [-7.12, -5.04, 13.9], [-5.34, -3.78, 13.9], [-5.34, -1.26, 13.9], [-5.34, -2.52, 15.68], [-7.12, -1.26, 15.68], [-7.12, -3.78, 15.68], [-7.12, -5.04, 17.46], [-5.34, -3.78, 17.46], [-5.34, -1.26, 17.46], [-5.34, -2.52, 19.24], [-7.12, -1.26, 19.24], [-7.12, -3.78, 19.24], [-7.13, -5.08, 20.94], [-5.35, -4.01, 21.03], [-5.37, -1.49, 21.07], [-5.3, -2.43, 22.93], [-7.27, -0.99, 22.81], [-7.12, -3.5, 22.87], [-7.05, -4.83, 24.4], [-5.26, -3.75, 24.72], [-5.4, -1.13, 24.43], [-7.12, -5.04, 6.98], [-1.78, -3.83, 6.73], [-1.78, -1.21, 6.73], [-1.78, -2.52, 8.38], [-7.12, -1.27, 8.55], [-3.56, -3.78, 8.55], [-3.56, -5.04, 10.41], [-1.78, -3.78, 10.33], [-1.78, -1.25, 10.33], [-1.78, -2.52, 12.12], [-3.56, -1.26, 12.12], [-7.12, -3.78, 12.12], [-3.56, -5.04, 13.9], [-1.78, -3.78, 13.9], [-1.78, -1.26, 13.9], [-1.78, -2.52, 15.68], [-3.56, -1.26, 15.68], [-3.56, -3.78, 15.68], [-3.56, -5.04, 17.46], [-1.78, -3.78, 17.46], [-1.78, -1.26, 17.46], [-1.78, -2.52, 19.24], [-3.56, -1.26, 19.24], [-3.56, -3.78, 19.24], [-3.56, -5.08, 21.01], [-1.76, -4.02, 21.02], [-1.8, -1.51, 21.03], [-1.8, -2.39, 22.98], [-3.52, -1.05, 22.79], [-3.55, -3.56, 22.84], [-3.57, -4.9, 24.59], [-1.82, -3.75, 24.78], [-1.85, -1.19, 24.67], [-7.12, -0.0, 6.98], [-5.34, -8.86, 6.73], [-5.34, -6.25, 6.73], [-5.34, -7.56, 8.38], [-3.56, -6.31, 8.55], [-7.12, -8.81, 8.55], [-7.13, -10.08, 10.41], [-5.34, -8.81, 10.33], [-5.34, -6.29, 10.33], [-5.34, -7.56, 12.12], [-7.12, -6.3, 12.12], [-3.56, -8.82, 12.12], [-7.12, -10.08, 13.9], [-5.34, -8.82, 13.9], [-5.34, -6.3, 13.9], [-5.34, -7.56, 15.68], [-7.12, -6.3, 15.68], [-7.12, -8.82, 15.68], [-3.56, 0.0, 17.46], [-5.34, -8.82, 17.46], [-5.34, -6.3, 17.46], [-5.34, -7.56, 19.24], [-7.12, -6.3, 19.24], [-7.12, -8.82, 19.24], [-3.56, -0.02, 20.95], [-5.35, -9.04, 21.05], [-5.27, -6.54, 21.08], [-5.36, -7.45, 23.05], [-7.09, -6.03, 22.76], [-7.18, -8.57, 22.87], [-7.19, -9.98, 24.45], [-5.41, -8.83, 24.67], [-5.51, -6.22, 24.68], [-3.56, -0.0, 6.98], [-8.91, -8.86, 6.73], [-8.91, -6.25, 6.73], [-8.9, -7.56, 8.38], [-7.12, -6.31, 8.55], [-3.56, -8.81, 8.55], [-3.56, -10.08, 10.41], [-8.91, -8.81, 10.33], [-8.91, -6.29, 10.33], [-8.91, -7.56, 12.12], [-3.56, -6.3, 12.12], [-7.12, -8.82, 12.12], [-3.56, -10.08, 13.9], [-8.91, -8.82, 13.9], [-8.91, -6.3, 13.9], [-8.91, -7.56, 15.68], [-3.56, -6.3, 15.68], [-3.56, -8.82, 15.68], [0.0, 0.0, 17.46], [-8.91, -8.82, 17.46], [-8.91, -6.3, 17.46], [-8.91, -7.56, 19.24], [-3.56, -6.3, 19.24], [-3.56, -8.82, 19.24], [-7.13, -0.03, 20.97], [-8.91, -9.07, 20.96], [-8.94, -6.55, 21.1], [-8.88, -7.4, 23.09], [-3.54, -6.07, 22.97], [-3.51, -8.55, 22.93], [-3.59, -9.94, 24.49], [-8.88, -8.76, 24.85], [-8.6, -6.21, 24.72], [-2.6, -5.12, 44.81], [-2.03, -0.84, 45.11], [-4.61, -6.55, 44.69], [-9.84, -8.7, 44.2], [-6.22, -6.58, 43.96], [-6.77, -8.28, 43.68], [-9.17, -6.32, 42.81], [-9.87, -7.96, 42.6], [-0.86, -0.64, 42.41], [-4.37, -7.82, 41.86], [-3.54, -3.96, 41.54], [-6.37, -9.45, 41.42], [-4.72, -5.88, 40.18], [-9.35, -6.37, 40.05], [-6.76, -7.56, 39.71], [-4.96, -9.68, 39.32], [-8.36, -7.37, 38.95], [-3.71, -3.94, 38.67], [-4.25, -7.21, 38.02], [-4.93, -8.83, 37.74], [-8.32, -6.52, 37.38], [-6.53, -8.64, 36.98], [-3.93, -9.82, 36.63], [-3.23, -5.28, 36.51], [-6.87, -6.75, 35.28], [-4.38, -7.24, 35.15], [-3.57, -3.39, 34.81], [-8.89, -5.51, 34.41], [-3.39, -8.23, 34.05], [-4.08, -9.85, 33.77], [-6.4, -8.08, 33.12], [-1.73, -4.66, 32.84], [-3.35, -7.39, 32.47], [-3.34, -4.47, 32.08], [-2.5, -0.62, 31.75], [-5.37, -6.15, 31.62], [-9.06, -7.55, 30.4], [-6.58, -8.1, 30.29], [-3.89, -9.25, 30.01], [-3.91, -6.33, 29.41], [-5.52, -9.12, 29.26], [-8.23, -5.69, 28.81], [-3.64, -3.58, 28.19], [-4.27, -5.25, 28.03], [-5.49, -8.34, 27.69], [-5.95, -5.39, 27.47], [-3.37, -5.73, 26.56], [-2.06, -2.06, 26.86], [-4.38, -0.09, 44.81], [-7.37, -5.88, 45.11], [-6.39, -1.52, 44.69], [-4.5, -3.66, 44.2], [-0.88, -1.55, 43.96], [-1.42, -3.25, 43.68], [-3.83, -1.29, 42.81], [-4.53, -2.92, 42.6], [-6.21, -5.67, 42.41], [-6.15, -2.78, 41.86], [-8.88, -9.0, 41.54], [-8.15, -4.41, 41.42], [-6.5, -0.84, 40.18], [-4.01, -1.33, 40.05], [-1.42, -2.52, 39.71], [-6.74, -4.64, 39.32], [-3.02, -2.33, 38.95], [-9.05, -8.98, 38.67], [-6.03, -2.18, 38.02], [-6.71, -3.8, 37.74], [-2.98, -1.48, 37.38], [-8.31, -3.6, 36.98], [-5.71, -4.79, 36.63], [-5.01, -0.24, 36.51], [-1.52, -1.71, 35.28], [-6.16, -2.2, 35.15], [-8.91, -8.43, 34.81], [-3.55, -0.47, 34.41], [-5.17, -3.2, 34.05], [-5.86, -4.81, 33.77], [-8.18, -3.04, 33.12], [-7.08, -9.7, 32.84], [-5.13, -2.35, 32.47], [-8.68, -9.51, 32.08], [-7.86, -5.65, 31.74], [-7.15, -1.12, 31.58], [-3.66, -2.52, 30.42], [-1.16, -3.14, 30.19], [-5.69, -4.31, 29.89], [-5.52, -1.26, 29.06], [-7.33, -4.18, 29.09], [-2.57, -0.69, 28.98], [-8.86, -8.65, 28.16], [-5.48, -0.24, 27.62], [-7.29, -3.22, 27.62], [-7.0, -0.37, 26.66], [-4.0, -0.47, 26.59], [-7.5, -7.2, 26.72]], "relaxed_positions_A": [[-3.56, -5.04, 6.98], [-5.34, -3.83, 6.73], [-5.34, -1.21, 6.73], [-5.34, -2.52, 8.38], [-3.56, -1.27, 8.55], [-7.12, -3.78, 8.55], [-7.13, -5.04, 10.41], [-5.34, -3.78, 10.33], [-5.34, -1.25, 10.33], [-5.34, -2.52, 12.12], [-7.12, -1.26, 12.12], [-3.56, -3.78, 12.12], [-7.12, -5.04, 13.9], [-5.34, -3.78, 13.9], [-5.34, -1.26, 13.9], [-5.34, -2.52, 15.68], [-7.12, -1.26, 15.68], [-7.12, -3.78, 15.68], [-7.12, -5.04, 17.46], [-5.34, -3.78, 17.46], [-5.34, -1.26, 17.46], [-5.34, -2.52, 19.24], [-7.12, -1.26, 19.24], [-7.12, -3.78, 19.24], [-7.12, -5.08, 20.94], [-5.35, -4.01, 21.03], [-5.37, -1.48, 21.07], [-5.3, -2.44, 22.92], [-7.27, -1.01, 22.82], [-7.12, -3.51, 22.86], [-7.06, -4.83, 24.39], [-5.26, -3.75, 24.71], [-5.41, -1.13, 24.43], [-7.12, -5.04, 6.98], [-1.78, -3.83, 6.73], [-1.78, -1.21, 6.73], [-1.78, -2.52, 8.38], [-7.12, -1.27, 8.55], [-3.56, -3.78, 8.55], [-3.56, -5.04, 10.41], [-1.78, -3.78, 10.33], [-1.78, -1.25, 10.33], [-1.78, -2.52, 12.12], [-3.56, -1.26, 12.12], [-7.12, -3.78, 12.12], [-3.56, -5.04, 13.9], [-1.78, -3.78, 13.9], [-1.78, -1.26, 13.9], [-1.78, -2.52, 15.68], [-3.56, -1.26, 15.68], [-3.56, -3.78, 15.68], [-3.56, -5.04, 17.46], [-1.78, -3.78, 17.46], [-1.78, -1.26, 17.46], [-1.78, -2.52, 19.24], [-3.56, -1.26, 19.24], [-3.56, -3.78, 19.24], [-3.56, -5.08, 21.01], [-1.76, -4.02, 21.02], [-1.8, -1.51, 21.03], [-1.8, -2.4, 22.98], [-3.52, -1.07, 22.79], [-3.55, -3.58, 22.83], [-3.59, -4.92, 24.58], [-1.82, -3.76, 24.77], [-1.85, -1.19, 24.68], [-7.12, -0.0, 6.98], [-5.34, -8.86, 6.73], [-5.34, -6.25, 6.73], [-5.34, -7.56, 8.38], [-3.56, -6.31, 8.55], [-7.12, -8.81, 8.55], [-7.13, -10.08, 10.41], [-5.34, -8.81, 10.33], [-5.34, -6.29, 10.33], [-5.34, -7.56, 12.12], [-7.12, -6.3, 12.12], [-3.56, -8.82, 12.12], [-7.12, -10.08, 13.9], [-5.34, -8.82, 13.9], [-5.34, -6.3, 13.9], [-5.34, -7.56, 15.68], [-7.12, -6.3, 15.68], [-7.12, -8.82, 15.68], [-3.56, 0.0, 17.46], [-5.34, -8.82, 17.46], [-5.34, -6.3, 17.46], [-5.34, -7.56, 19.24], [-7.12, -6.3, 19.24], [-7.12, -8.82, 19.24], [-3.56, -0.02, 20.96], [-5.35, -9.04, 21.06], [-5.27, -6.53, 21.08], [-5.36, -7.46, 23.05], [-7.08, -6.04, 22.77], [-7.18, -8.59, 22.86], [-7.19, -9.99, 24.44], [-5.42, -8.83, 24.66], [-5.5, -6.22, 24.69], [-3.56, -0.0, 6.98], [-8.91, -8.86, 6.73], [-8.91, -6.25, 6.73], [-8.9, -7.56, 8.38], [-7.12, -6.31, 8.55], [-3.56, -8.81, 8.55], [-3.56, -10.08, 10.41], [-8.91, -8.81, 10.33], [-8.91, -6.29, 10.33], [-8.91, -7.56, 12.12], [-3.56, -6.3, 12.12], [-7.12, -8.82, 12.12], [-3.56, -10.08, 13.9], [-8.91, -8.82, 13.9], [-8.91, -6.3, 13.9], [-8.91, -7.56, 15.68], [-3.56, -6.3, 15.68], [-3.56, -8.82, 15.68], [0.0, 0.0, 17.46], [-8.91, -8.82, 17.46], [-8.91, -6.3, 17.46], [-8.91, -7.56, 19.24], [-3.56, -6.3, 19.24], [-3.56, -8.82, 19.24], [-7.13, -0.03, 20.98], [-8.91, -9.06, 20.97], [-8.94, -6.54, 21.1], [-8.88, -7.41, 23.08], [-3.54, -6.09, 22.97], [-3.51, -8.56, 22.92], [-3.59, -9.94, 24.49], [-8.88, -8.76, 24.86], [-8.59, -6.22, 24.71], [-2.57, -5.13, 44.79], [-2.0, -0.85, 45.09], [-4.58, -6.56, 44.66], [-9.82, -8.7, 44.17], [-6.2, -6.59, 43.94], [-6.74, -8.29, 43.65], [-9.14, -6.33, 42.78], [-9.85, -7.96, 42.57], [-0.84, -0.64, 42.38], [-4.34, -7.82, 41.83], [-3.51, -3.97, 41.52], [-6.34, -9.45, 41.39], [-4.69, -5.89, 40.16], [-9.33, -6.38, 40.03], [-6.73, -7.56, 39.69], [-4.94, -9.68, 39.29], [-8.34, -7.37, 38.92], [-3.68, -3.95, 38.64], [-4.22, -7.22, 37.99], [-4.9, -8.84, 37.71], [-8.3, -6.52, 37.35], [-6.51, -8.65, 36.95], [-3.91, -9.83, 36.61], [-3.2, -5.29, 36.48], [-6.84, -6.76, 35.25], [-4.35, -7.24, 35.12], [-3.54, -3.4, 34.78], [-8.87, -5.51, 34.39], [-3.36, -8.24, 34.02], [-4.05, -9.86, 33.74], [-6.37, -8.09, 33.09], [-1.71, -4.67, 32.81], [-3.32, -7.39, 32.45], [-3.31, -4.48, 32.05], [-2.47, -0.62, 31.73], [-5.35, -6.16, 31.59], [-9.04, -7.55, 30.37], [-6.56, -8.11, 30.27], [-3.88, -9.26, 29.97], [-3.9, -6.35, 29.41], [-5.5, -9.12, 29.24], [-8.23, -5.69, 28.79], [-3.62, -3.6, 28.17], [-4.25, -5.27, 28.02], [-5.46, -8.33, 27.67], [-5.95, -5.4, 27.48], [-3.37, -5.77, 26.55], [-2.06, -2.08, 26.85], [-4.35, -0.09, 44.79], [-7.35, -5.88, 45.09], [-6.37, -1.52, 44.66], [-4.47, -3.66, 44.17], [-0.86, -1.55, 43.94], [-1.4, -3.25, 43.65], [-3.8, -1.29, 42.78], [-4.5, -2.93, 42.57], [-6.18, -5.68, 42.38], [-6.12, -2.78, 41.83], [-8.85, -9.01, 41.52], [-8.12, -4.41, 41.39], [-6.47, -0.85, 40.16], [-3.99, -1.34, 40.03], [-1.39, -2.53, 39.69], [-6.72, -4.65, 39.29], [-2.99, -2.33, 38.92], [-9.03, -8.99, 38.64], [-6.0, -2.18, 37.99], [-6.68, -3.8, 37.71], [-2.95, -1.48, 37.35], [-8.29, -3.61, 36.95], [-5.69, -4.79, 36.61], [-4.98, -0.25, 36.48], [-1.5, -1.72, 35.25], [-6.14, -2.21, 35.12], [-8.88, -8.43, 34.78], [-3.52, -0.48, 34.39], [-5.14, -3.2, 34.02], [-5.83, -4.82, 33.74], [-8.15, -3.05, 33.09], [-7.05, -9.71, 32.81], [-5.1, -2.35, 32.45], [-8.66, -9.52, 32.05], [-7.83, -5.65, 31.71], [-7.12, -1.14, 31.52], [-3.64, -2.52, 30.38], [-1.14, -3.14, 30.15], [-5.68, -4.31, 29.88], [-5.52, -1.26, 29.07], [-7.3, -4.18, 29.05], [-2.57, -0.69, 28.95], [-8.83, -8.66, 28.15], [-5.47, -0.26, 27.62], [-7.26, -3.22, 27.57], [-7.0, -0.37, 26.67], [-4.01, -0.51, 26.58], [-7.5, -7.21, 26.69]], "largest_force_eV_per_A": 0.065}, "run_times": ["structure search with the learned potential PET-MAD and D3 (228 atoms): 691 s on 16 vCPUs (AMD EPYC).", "r²SCAN+rVV10 potentials and edges of a bulk crystal in our DFT code, 2 runs (3 to 12 atoms): 6 to 7 s each on 16 vCPUs (AMD EPYC, Intel Xeon).", "HSE06 band edges of a bulk crystal in our DFT code, 2 runs (3 to 12 atoms): 8 to 15 s each on 16 vCPUs (Intel Xeon).", "r²SCAN+rVV10 relaxation of a slab in our DFT code, 3 runs (96 to 228 atoms): 174 to 1,627 s each on 16 vCPUs (Intel Xeon).", "r²SCAN+rVV10 single point of a slab in our DFT code, 3 runs (96 to 228 atoms): 60 to 689 s each on 16 vCPUs (Intel Xeon)."]}